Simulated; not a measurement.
{"formula": "HfV4S8", "space_group": "P6_3/mmc", "property": "a calculation that gave no result", "of": {"calculation": "the phonons' Boltzmann equation", "settings": {"functional": "r2SCAN", "temperature": 300, "grain": 100}}, "method": {"name": "the phonons' Boltzmann equation, for the crystal as relaxed in r²SCAN", "program": "dft"}, "notes": ["The remaining notes are on the crystal's structure and ground state.", "A non-collinear magnetic order, of which none was calculated, may be lower.", "r²SCAN can choose the wrong magnetic order, or give one to a crystal that really has none."], "caution": "The crystal's structure or ground state is in some doubt; see the notes after the results.", "structure": {"cell": {"a": 6.519, "c": 12.458}, "sites": [["Hf", "2a", 0, 0, 0], ["V", "2b", 0, 0, 0.25], ["V", "6h", 0.4916, 0.9832, 0.25], ["S", "4f", "1/3", "2/3", 0.1297], ["S", "12k", 0.1683, 0.3366, 0.6328]], "relaxed_in": "r²SCAN", "starting_structure": "a guess, made by putting other elements into a known structure and scaling its cell"}, "ground_state": {"method": "r²SCAN", "program": "dft", "energy_above_hull_meV_per_atom": 113, "magnetic_order": "antiferromagnetic"}, "notes_on_the_results": {"notes": ["The conductivity isn't settled, since in 1 of the first 2 pairs of displaced supercells the electrons settled with other magnetic moments than the crystal's at rest.", "The remaining notes are on the crystal's structure and ground state.", "In its magnetic order, a distortion shifts atoms by up to 0.01 Å, which is averaged out in the structure that is given.", "Without a U, the gap in r²SCAN of a compound with moments on an open d shell can be several times too narrow."]}, "run_times": {"this_calculation": ["Drawing of randomly displaced supercells: 3 s on 4 vCPUs (AMD EPYC).", "r²SCAN single point, 2 runs (260 atoms, 2×2×2 k-mesh, spin-polarised): 9.3 to 15 min each on 32 vCPUs (Intel Xeon).", "r²SCAN single point, 2 runs (156 atoms, 2×2×2 k-mesh, spin-polarised): 5.2 to 11 min each on 16 vCPUs (AMD EPYC).", "Together these used 17 vCPU-hours."]}}